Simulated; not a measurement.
{"formula": "FrCu2F6", "space_group": "I4_1/amd", "property": "Bader charges", "method": {"name": "r²SCAN, with Bader's analysis of the density", "program": "our DFT code", "known_error": "In our tests on over 100 crystals, our DFT code's and VASP's mean charges of an element differed by 0.01 e in the median, and by about 0.3 e at most, in perchlorates, where our DFT code's match a calculation with all the electrons."}, "notes": ["A Bader charge is not an oxidation state: in a salt it's usually smaller, and in an alloy it also counts how the atoms share the space.", "Our own script averages the atoms' charges, and gives any maximum of the density on a bond between two like atoms of a non-metal or metalloid to those atoms.", "Electrons between the atoms, as in an electride, count as an atom's unless the density has a maximum there.", "The values leave out spin–orbit coupling.", "The remaining notes are on the crystal's structure and ground state.", "Nearly all the compounds of Fr from which the hull is built are copies of like elements' compounds, so a missing competing phase is likelier than usual.", "Without a U, r²SCAN can turn an insulating oxide or halide with moments into a metal.", "r²SCAN can give a metal moments that are too large, or that the real one lacks, and can choose the wrong order."], "values": {"mean_charges_e": {"Fr": 0.96, "Cu": 1.63, "F": -0.7}, "mean_basin_volumes_Å3": {"Fr": 39.2, "Cu": 7.6, "F": 13.4}}, "structure": {"origin_choice": 2, "cell": {"a": 7.317, "c": 10.056}, "sites": [["Fr", "4a", 0, 0.75, 0.125], ["Cu", "8d", 0, 0, 0.5], ["F", "8e", 0, 0.25, 0.1806], ["F", "16g", 0.3116, 0.5616, 0.875]], "relaxed_in": "r²SCAN", "starting_structure": "a guess, made by putting other elements into another crystal's structure, with its cell estimated from like compounds, by learned potentials and a fit to DFT's volumes"}, "ground_state": {"method": "r²SCAN", "program": "our DFT code", "energy_above_hull_meV_per_atom": 0, "magnetic_order": "antiferromagnetic"}, "notes_on_the_results": {"notes": ["The remaining notes are on the crystal's structure and ground state.", "The starting and relaxed structures are both distorted forms of one more symmetric crystal, but about different axes of it. The given structure, and any values by direction, are those of one domain of that distortion. A mixture of domains, or warmth, could average the distortion out."]}, "run_times": {"this_property": ["Our DFT code, r²SCAN single point with Bader charges (18 atoms, 5×5×5 k-mesh, spin-polarised): 49 s on 16 vCPUs (Intel Xeon)."]}}